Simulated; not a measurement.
{"material": "Fm-3m Co₂FeAl(100) on R-3m NaLuS₂(10-14)", "family": "metals on semiconductors and insulators", "design": {"substrate": "NaLuS2", "film": "Co2FeAl", "fit": 1}, "method": "One abrupt interface between two stoichiometric slabs in vacuum, at 0 K, with the film strained to the substrate. Indices are on the axes of each space group's standard setting. Each crystal was relaxed beforehand in r²SCAN+rVV10 in VASP. The learned potential PET-MAD ranked its faces and endings, and with D3 chose the arrangement, and but for magnetic metals and some other magnets set the film's thinning and inner displacements and each slab's far face, which DFT holds as they are. r²SCAN+rVV10 in our DFT code (PAW, 480 eV, dipole correction) relaxed up to 6 Å on each side of the interface, and the same atoms of each slab alone, for up to three pairs of endings. The values are those of the pair with the highest work of separation less the cost of its two cuts, which is the potential's less what the bare slabs gain in DFT. Band edges are those of the unstrained bulk crystals in HSE06, plus any spin–orbit shift from r²SCAN in VASP, lined up by the atoms' potentials in each slab's middle, and followed to the interface along any field there.", "check_against_measurements": {"summary": "The barriers were compared with published measurements on 249 pairs, whatever face was measured and with a pair's two barriers related by its measured gap, and were 0.45 eV off for electrons and 0.53 for holes (root mean square), with the largest misses on wide gaps. Their differences between two substrates under one metal beat predicting none, though for electrons only narrowly without the gaps of over 5 eV, but those between two metals on one substrate didn't: they were 0.44 eV off against 0.38, though 70% of those measured at 0.2 eV or more had the right sign. The works were compared with those of 62 pairs, mostly from liquid drops on ceramics or glass and then raised by 28% (the median by which the solid metals' calculated surface energies exceed their liquids' measured surface tensions), and were 0.76 J/m² too high on average, most of all on nitrides, SiC and diamond, and their differences were worse than predicting none (1.04 against 0.54 J/m²). The dipole is unchecked. Where two metals' barriers were calculated to differ by 0.65 eV or more, the measured difference was typically a third of that, so a ranking of metals is the calculation's, and may not hold in real contacts. The 25 electron barriers that were calculated at 0.6 eV or less, with 1.5 eV or more for holes, were 0.5 eV too low on average. About a fifth of the library was added after this comparison: most of its magnets, ordered alloys and semimetals, every crystal of over 24 atoms, and those with Pr, Nd or a noble gas. Eleven electron barriers with those metals, seven of them Cr's, were then 0.77 eV off, or 0.43 without Cr on BN, which was 2.2 eV too low. Three more were stopped unfinished.", "properties": {"electron barrier": {"bar": "missed, with an error in a change of substrate of 0.63 eV, against a bar of 0.40 and 1.31 for predicting no change", "least_change_taken_as_resolved": "0.65 eV"}, "hole barrier": {"bar": "missed, with an error in a change of substrate of 0.80 eV, against a bar of 0.40 and 1.71 for predicting no change", "least_change_taken_as_resolved": "0.8 eV"}}, "failed": {"a barrier's change between two metals on one substrate": "an error of 0.44 eV, against a bar of 0.40 and 0.38 for predicting no change", "work of separation": "an error in a change of 1.04 J/m², against a bar of 0.45 and 0.54 for predicting no change"}}, "known_limit": "Against measurements of liquid metals on crystals with a gap, this method's works of separation did worse than predicting no change. They are those of ideal, clean faces, and can be many times the measured ones, above all on diamond, SiC and nitrides. Where our DFT code holds a lanthanide's 4f shell in the core, it uses pslibrary's PAW files with an added f projector. That projector was set by agreement with VASP, so a repeat in VASP isn't wholly independent.", "warnings": ["The 4f electrons of Lu are held in the core, as for a trivalent atom, by pslibrary's PAW files with an added f projector that was set by agreement with VASP.", "Nothing tests how far the two crystals would react in time, or whether this interface could be grown. Other faces, endings or oxygen contents can give very different values."], "substrate": {"formula": "NaLuS2", "space_group": "R-3m", "lattice_lengths_A": [3.865, 3.865, 19.616], "face": "(10-14)", "cells_in_the_ending": 1, "outer_planes_before_relaxing": "NaLuS₂, NaLuS₂ at 2.9 Å", "on_the_relaxed_bare_face": "each element's outermost atom lies at a depth of 0.0 Å for S, 0.1 Å for Na and 0.3 Å for Lu", "hse06_gap_eV": 3.25, "r2scan_rvv10_gap_without_spin_orbit_coupling_eV": 2.73, "spin_orbit_coupling_included": true, "bare_ionisation_energy_eV": 5.74, "bare_electron_affinity_eV": 2.49}, "film": {"formula": "Co2FeAl", "space_group": "Fm-3m", "lattice_lengths_A": [5.644, 5.644, 5.644], "face": "(100)", "cells_in_the_ending": 1, "outer_planes_before_relaxing": "Co₂, FeAl at 1.4 Å, Co₂ at 2.8 Å", "on_the_relaxed_bare_face": "each element's outermost atom lies at a depth of 0.0 Å for Co, 1.5 Å for Al and 1.6 Å for Fe", "note": "The lattice lengths are the unstrained crystal's, and the bare levels the strained film's.", "bare_work_function_eV": 4.2}, "fit": "2 cells of Co₂FeAl(100) on 1 of NaLuS₂(10-14), with [011] along [1-210], in 30.6 Å² and 68 atoms; the film is strained by −0.8% and −3.1% in the plane and +2.2% along its normal", "values": {"electron_barrier_eV": 0.77, "hole_barrier_eV": 2.48, "work_of_separation_J_per_m2": 1.28, "shortest_distance_across_A": 2.31, "interface_dipole_eV": 0.94}, "standard_errors": {}, "definitions": {"electron_barrier_eV": "The substrate's conduction edge less the Fermi level.", "hole_barrier_eV": "The Fermi level less the substrate's valence edge.", "work_of_separation_J_per_m2": "The energy to part the interface into two relaxed slabs, with the film still strained.", "shortest_distance_across_A": "The shortest distance between an atom of the substrate and one of the film.", "interface_dipole_eV": "How far joining raises the film's levels against the substrate's, from where a common vacuum level puts them."}, "search": ["the learned potential PET-MAD, with D3's dispersion, relaxed 32 placings of 2 pairs of endings, and has a work of separation of 1.48 J/m² for this one", "NaLuS₂ ends, before relaxing and in one cell of its face, in NaLuS₂, NaLuS₂ at 2.9 Å", "Co₂FeAl ends, before relaxing and in one cell of its face, in Co₂, FeAl at 1.4 Å, Co₂ at 2.8 Å", "the potential has no spin, and was given Ni in place of Co and Cr in place of Fe", "in the search, ferromagnetic Co₂FeAl kept its bulk's structure throughout"], "other_endings": ["in the same DFT with Co₂FeAl ending in FeAl, Co₂ at 1.4 Å, FeAl at 2.8 Å, which ranks 0.50 J/m² behind: electron barrier 0.64 eV, hole barrier 2.61 eV, dipole +1.03 eV and work of separation 0.80 J/m², with a bare work function of 4.16 eV for Co₂FeAl and Fe–S nearest across (its joined cell's furthest atom, of Na, moved 0.17 Å)"], "bonding": "shortest distance across 2.31 Å (Co–S, the film's atom first); contacts within 1.17 times their covalent radii and 0.7 Å of both atoms' shortest: Co–S 13.1 per nm² at 2.31–2.51 Å, Co–Lu 6.5 per nm² at 2.64–2.66 Å, Co–Na 9.8 per nm² at 2.85–3.19 Å", "structure": {"cell_A": [[3.865, 0.0, 0.0], [0.0, 7.917, 0.0], [0.0, 0.0, 46.08]], "symbols": "S Na Lu S S Na Lu S S Na Lu S S Na Lu S S Na Lu S S Na Lu S S Na Lu S Fe Al Co Co Fe Al Co Co Fe Al Co Co Fe Al Co Co Fe Al Co Co Fe Al Co Co Fe Al Co Co Fe Al Co Co Fe Al Co Co Fe Al Co Co", "substrate_atoms": 28, "positions_from_the_learned_potential_A": [[1.94, 6.63, 7.12], [0.0, 4.53, 7.24], [0.0, 0.44, 7.45], [1.93, 2.33, 7.35], [0.0, 0.58, 10.02], [1.93, 6.38, 10.01], [1.93, 2.47, 10.02], [0.0, 4.3, 10.12], [1.93, 2.48, 12.72], [3.86, 0.37, 12.81], [3.86, 4.33, 12.81], [1.93, 6.18, 12.9], [3.86, 4.36, 15.48], [1.93, 2.26, 15.57], [1.93, 6.21, 15.57], [3.86, 0.15, 15.66], [1.93, 6.25, 18.25], [3.86, 4.14, 18.34], [3.86, 0.18, 18.34], [1.93, 2.03, 18.43], [3.86, 0.21, 21.01], [1.92, 6.03, 21.08], [1.93, 2.07, 21.11], [3.85, 3.94, 21.17], [1.91, 2.07, 23.88], [3.77, 0.04, 23.66], [3.76, 4.03, 23.82], [1.89, 5.87, 24.12], [1.34, 2.54, 38.96], [3.28, 4.52, 38.96], [3.28, 2.54, 37.51], [1.34, 4.52, 37.51], [3.28, 4.52, 36.07], [1.34, 2.54, 36.07], [1.34, 4.52, 34.63], [3.28, 2.54, 34.63], [1.34, 2.54, 33.19], [3.28, 4.52, 33.19], [3.28, 2.54, 31.75], [1.34, 4.52, 31.75], [3.28, 4.52, 30.31], [1.34, 2.54, 30.31], [1.34, 4.52, 28.86], [3.28, 2.54, 28.86], [1.34, 2.54, 27.42], [3.28, 4.52, 27.42], [3.28, 2.54, 25.98], [1.34, 4.52, 25.98], [1.34, 6.5, 38.96], [3.28, 0.57, 38.96], [3.28, 6.5, 37.51], [1.34, 0.57, 37.51], [3.28, 0.57, 36.07], [1.34, 6.5, 36.07], [1.34, 0.57, 34.63], [3.28, 6.5, 34.63], [1.34, 6.5, 33.19], [3.28, 0.57, 33.19], [3.28, 6.5, 31.75], [1.34, 0.57, 31.75], [3.28, 0.57, 30.31], [1.34, 6.5, 30.31], [1.34, 0.57, 28.86], [3.28, 6.5, 28.86], [1.34, 6.5, 27.42], [3.28, 0.57, 27.42], [3.28, 6.5, 25.98], [1.34, 0.57, 25.98]], "relaxed_positions_A": [[1.94, 6.63, 7.12], [0.0, 4.53, 7.24], [0.0, 0.44, 7.45], [1.93, 2.33, 7.35], [0.0, 0.58, 10.02], [1.93, 6.38, 10.01], [1.93, 2.47, 10.02], [0.0, 4.3, 10.12], [1.93, 2.48, 12.72], [3.86, 0.37, 12.81], [3.86, 4.33, 12.81], [1.93, 6.18, 12.9], [3.86, 4.36, 15.48], [1.93, 2.26, 15.57], [1.93, 6.21, 15.57], [3.86, 0.15, 15.66], [1.93, 6.25, 18.25], [3.86, 4.14, 18.34], [3.86, 0.18, 18.34], [1.93, 2.03, 18.43], [3.86, 0.22, 20.98], [1.91, 6.01, 21.11], [1.92, 2.09, 21.12], [3.84, 3.93, 21.24], [1.91, 2.02, 23.82], [3.76, 0.01, 23.61], [3.74, 4.02, 23.94], [1.84, 5.89, 24.2], [1.39, 2.5, 38.96], [3.32, 4.48, 38.96], [3.32, 2.5, 37.51], [1.39, 4.48, 37.51], [3.32, 4.48, 36.07], [1.39, 2.5, 36.07], [1.39, 4.48, 34.63], [3.32, 2.5, 34.63], [1.39, 2.5, 33.19], [3.32, 4.48, 33.19], [3.32, 2.5, 31.75], [1.39, 4.48, 31.75], [3.32, 4.47, 30.3], [1.38, 2.5, 30.31], [1.39, 4.48, 28.86], [3.3, 2.48, 28.85], [1.34, 2.53, 27.4], [3.34, 4.45, 27.4], [3.18, 2.39, 25.96], [1.42, 4.53, 26.02], [1.39, 6.45, 38.96], [3.32, 0.52, 38.96], [3.32, 6.45, 37.51], [1.39, 0.52, 37.51], [3.32, 0.52, 36.07], [1.39, 6.45, 36.07], [1.39, 0.52, 34.63], [3.32, 6.45, 34.63], [1.39, 6.45, 33.19], [3.32, 0.52, 33.19], [3.32, 6.45, 31.75], [1.39, 0.52, 31.75], [3.33, 0.51, 30.31], [1.39, 6.45, 30.31], [1.41, 0.52, 28.86], [3.32, 6.45, 28.86], [1.38, 6.48, 27.41], [3.38, 0.48, 27.43], [3.27, 6.42, 25.98], [1.56, 0.6, 25.85]], "largest_force_eV_per_A": 0.068}, "run_times": ["structure search with the learned potential PET-MAD and D3 (68 atoms): 180 s on 16 vCPUs (AMD EPYC).", "r²SCAN+rVV10 potentials and edges of a bulk crystal in our DFT code (4 atoms): 4 s on 16 vCPUs (AMD EPYC).", "HSE06 band edges of a bulk crystal in our DFT code (4 atoms): 17 s on 16 vCPUs (AMD EPYC).", "r²SCAN+rVV10 relaxation of a slab in our DFT code, 3 runs (28 to 68 atoms): 46 to 2,979 s each on 16 vCPUs (AMD EPYC).", "r²SCAN+rVV10 single point of a slab in our DFT code, 3 runs (28 to 68 atoms): 24 to 1,010 s each on 16 vCPUs (AMD EPYC).", "r²SCAN+rVV10 relaxation of a slab in our DFT code, 2 runs (40 atoms): 138 to 362 s each on 16 vCPUs (AMD EPYC, Intel Xeon).", "r²SCAN+rVV10 single point of a slab in our DFT code, 2 runs (40 atoms): 32 to 41 s each on 16 vCPUs (AMD EPYC)."]}